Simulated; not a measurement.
{"material": "amorphous Si₅₁La₃₆Al₁₃ oxynitride with 21% N", "family": "silicate, aluminate and oxynitride glasses", "design": {"Al": 13, "Mg": 0, "Sr": 0, "La": 36, "Y": 0, "Sc": 0, "Ta": 0, "Ti": 0, "nitrogen": 21}, "nominal_atomic_percent": {"Si": 19.7, "La": 13.91, "Al": 5.02, "O": 48.48, "N": 12.89}, "method": "One small cell of this glass, which a learned potential quenched from the melt. r²SCAN in the DFT code relaxed the atoms without spin, in a cell whose volume the potential had set, and HSE06 was run on the result. A gap lies between a cell's highest filled and lowest empty levels at Γ, so tail and defect states count. The formation energy is from the elements' crystals and O₂ and N₂ molecules, with no correction. The quench is many orders of magnitude faster than any real melt's, and the glass has no hydrogen or pores, so a deposited film may be denser or lighter. This composition may crystallise, unmix or lose nitrogen when it is really melted.", "check_against_measurements": "None of these values has been checked against measurements.", "atoms_in_the_cell": {"Al": 4, "La": 11, "N": 11, "O": 38, "Si": 16}, "shows_crystalline_order": false, "formation_energy_ev_per_atom": -2.794, "r2scan_gap_ev": 3.674, "hse06_gap_ev": 4.692, "relaxation": {"converged": true, "steps": 7, "energy_change_ev": -0.137, "largest_force_left_ev_per_angstrom": 0.045}, "structure_from_the_learned_potential": {"cubic_cell_side_angstrom": 10.376, "positions_angstrom": {"Al": [[3.941, 0.593, 6.959], [9.487, 1.465, 1.254], [5.333, 8.271, 1.834], [8.323, 10.055, 3.462]], "La": [[0.61, 3.935, 9.976], [9.337, 3.004, 3.871], [4.285, 5.343, 0.162], [2.677, 4.006, 4.949], [3.592, 8.14, 4.582], [6.998, 2.03, 7.804], [6.182, 2.307, 1.652], [5.589, 8.15, 8.305], [7.979, 6.287, 1.755], [1.635, 7.766, 7.772], [2.792, 0.494, 2.286]], "N": [[3.555, 8.445, 2.051], [10.116, 5.776, 3.007], [8.769, 7.848, 7.513], [8.207, 6.675, 4.88], [5.088, 2.724, 3.992], [10.015, 2.959, 7.934], [5.54, 5.446, 5.051], [10.329, 9.017, 9.363], [10.293, 4.59, 5.522], [8.788, 0.433, 7.778], [7.42, 9.153, 9.493]], "O": [[4.506, 0.056, 3.916], [7.347, 4.186, 3.278], [8.642, 9.327, 5.001], [8.13, 3.036, 6.056], [3.032, 7.324, 9.801], [2.947, 3.439, 9.513], [2.759, 1.498, 6.051], [7.019, 0.884, 3.767], [7.943, 0.939, 0.596], [6.058, 7.549, 3.344], [3.284, 6.397, 6.394], [1.847, 9.887, 4.466], [3.609, 9.243, 7.118], [0.359, 5.988, 8.483], [5.3, 5.893, 8.041], [5.559, 0.947, 6.155], [0.156, 1.217, 5.85], [5.875, 9.884, 1.264], [2.341, 6.115, 3.678], [8.151, 9.005, 1.96], [4.04, 1.73, 0.805], [4.1, 3.917, 6.66], [1.91, 4.991, 1.306], [2.224, 9.661, 0.119], [1.568, 2.098, 3.853], [0.127, 7.359, 5.47], [5.162, 4.673, 2.255], [8.441, 5.15, 7.554], [9.548, 0.804, 2.873], [1.202, 7.462, 1.47], [8.612, 6.186, 9.974], [5.606, 3.149, 9.799], [4.415, 1.247, 8.519], [9.352, 3.189, 1.357], [0.573, 1.162, 0.372], [1.187, 0.716, 8.272], [5.819, 7.096, 0.612], [5.909, 7.879, 5.948]], "Si": [[9.297, 3.981, 6.779], [4.132, 2.355, 9.666], [1.571, 0.971, 5.074], [7.384, 9.74, 0.663], [5.541, 1.165, 4.508], [8.949, 7.973, 5.792], [8.85, 9.296, 8.574], [5.763, 4.271, 3.763], [9.849, 5.996, 4.661], [9.115, 6.352, 8.446], [1.317, 6.066, 2.394], [4.63, 5.431, 6.63], [10.191, 1.33, 7.482], [0.912, 10.308, 9.707], [2.526, 8.135, 0.768], [6.505, 6.89, 4.817]]}}, "structure_relaxed_by_dft": {"cubic_cell_side_angstrom": 10.376, "positions_angstrom": {"Al": [[3.932, 0.616, 6.964], [9.483, 1.449, 1.228], [5.321, 8.277, 1.842], [8.349, 10.047, 3.462]], "La": [[0.617, 3.925, 10.003], [9.273, 2.98, 3.854], [4.248, 5.348, 0.233], [2.576, 4.032, 4.973], [3.571, 8.132, 4.611], [7.023, 1.978, 7.821], [6.211, 2.341, 1.633], [5.531, 8.121, 8.311], [8.026, 6.411, 1.745], [1.611, 7.776, 7.768], [2.852, 0.51, 2.308]], "N": [[3.542, 8.442, 2.055], [10.117, 5.743, 3.0], [8.828, 7.848, 7.517], [8.206, 6.66, 4.888], [5.102, 2.696, 3.97], [10.021, 2.939, 7.943], [5.513, 5.45, 5.041], [10.306, 9.014, 9.423], [10.287, 4.552, 5.505], [8.834, 0.426, 7.808], [7.392, 9.146, 9.47]], "O": [[4.559, 0.029, 3.905], [7.315, 4.215, 3.245], [8.688, 9.314, 4.998], [8.118, 3.046, 6.059], [3.014, 7.351, 9.801], [2.956, 3.455, 9.497], [2.764, 1.507, 6.03], [7.06, 0.9, 3.783], [7.935, 0.926, 0.581], [6.071, 7.54, 3.341], [3.297, 6.416, 6.422], [1.859, 9.888, 4.457], [3.605, 9.263, 7.108], [0.371, 5.984, 8.499], [5.326, 5.861, 8.025], [5.561, 0.931, 6.157], [0.177, 1.205, 5.851], [5.851, 9.885, 1.244], [2.324, 6.156, 3.688], [8.131, 9.007, 1.947], [4.049, 1.766, 0.79], [4.049, 3.916, 6.65], [1.926, 5.017, 1.314], [2.215, 9.691, 0.144], [1.571, 2.098, 3.841], [0.122, 7.321, 5.478], [5.088, 4.646, 2.276], [8.462, 5.137, 7.559], [9.559, 0.789, 2.843], [1.179, 7.472, 1.469], [8.62, 6.183, 9.96], [5.62, 3.183, 9.79], [4.431, 1.263, 8.521], [9.34, 3.17, 1.335], [0.575, 1.209, 0.339], [1.206, 0.668, 8.268], [5.823, 7.094, 0.625], [5.929, 7.893, 5.943]], "Si": [[9.304, 3.958, 6.786], [4.157, 2.391, 9.652], [1.579, 0.975, 5.059], [7.36, 9.743, 0.645], [5.571, 1.152, 4.511], [8.954, 7.954, 5.788], [8.848, 9.283, 8.585], [5.736, 4.263, 3.766], [9.849, 5.972, 4.656], [9.134, 6.336, 8.441], [1.311, 6.086, 2.398], [4.623, 5.414, 6.633], [10.232, 1.319, 7.481], [0.898, 10.314, 9.725], [2.5, 8.153, 0.775], [6.496, 6.881, 4.817]]}}, "run_times": ["a learned potential's quench at 7 K/ps in LAMMPS, 4 melts to a run, 4 runs (399 to 401 atoms): 3,533 to 4,432 s each on 4 vCPUs (AMD EPYC).", "a learned potential's quench of 6 small cells in LAMMPS (80 atoms): 250 s on 4 vCPUs (AMD EPYC).", "r²SCAN relaxation, 6 runs (78 to 83 atoms): 50 to 83 s each on 16 vCPUs (Intel Xeon).", "r²SCAN single point, 6 runs (78 to 83 atoms): 6 to 21 s each on 16 vCPUs (AMD EPYC, Intel Xeon).", "HSE06 single point, 6 runs (78 to 83 atoms): 15 to 74 s each on 16 vCPUs (AMD EPYC, Intel Xeon)."]}